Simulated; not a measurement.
{"property": "how strain changes a point defect's energies", "host": "zinc-blende InP", "formula": "InP", "defect": "P on a site of In", "symbol": "P_In", "method": "Plane-wave PAW DFT, in a supercell of 256 sites with one k-point away from Γ, Gaussian smearing of 0.01 eV and no symmetry, at 0 K and without vibrations, dispersion or spin–orbit coupling. Each charge starts from its own lowest site, structure and spin, which a search of many sites, rebonded shapes and random moves had found in r²SCAN and HSE06, without strain and with an older build. Other low shapes or spins were tried again here, and any that came lower was taken. HSE06 relaxed the atoms to 0.005 eV/Å without strain, and to 0.01 at each strain of the series. DD-r²SCAN and r²SCAN each moved the atoms again, without strain. Each method has its own lattice and elastic constants, and its cutoff's middle is 390 eV in HSE06, 450 eV in DD-r²SCAN and 450 eV in r²SCAN. DD-r²SCAN is a dielectric-dependent global hybrid on r²SCAN, whose 10.3% of exact exchange is the inverse of r²SCAN's optical permittivity. Each relaxed cell was searched for lower electronic states, with an open shell's net spin held. A strained one starts from the unstrained structure and magnetic order, so another form may come lower under strain. Dipoles come from the stress less the perfect supercell's, averaged over the defect's own symmetry. Charged formation energies have Kumagai and Oba's correction, with r²SCAN's static permittivity and its slope in the strain. Their dipoles take the band edge's own slope, in place of the program's estimated offset.", "known_error": "Against measurements, and as a share of their mean size, HSE06 missed the volumes of 12 dopants in Si, Ge, GaAs and diamond by 20% on average, the pressure shifts of 16 levels in Si, Ge, GaAs and InP by 19%, and the traceless dipoles of 6 defects in Si and diamond by 26%, with every clear sign right. Most of those levels' shifts are largely the band's own. No other host was checked, and so no oxide or nitride.", "definitions": "Strain and stress are positive in tension. The conventional cell's a lies along x and its b in the plane of x and y, and tensors are listed as xx, yy, zz, yz, xz and xy. The elastic dipole is minus the formation energy's slope in the strain, with the atoms' chemical potentials fixed. The relaxation volume is that energy's slope in the pressure, where 1 Å³ is 6.24 meV/GPa. It's the crystal's change of volume at a fixed number of sites. An atom's listed neighbours are only its nearest, and may leave out bonds that are over about a tenth longer. A charged defect's values depend on where its electrons go, and have the Fermi level tied to the valence band's top unless they name the conduction band. Where a strain splits either edge, dipoles and slopes take its mean, while the series takes the highest valence state and the lowest conduction one. Under biaxial strain the crystal is a film on the named plane with a free face, and under uniaxial stress a bar along the named direction with free sides, both by linear elasticity. Slopes are for the printed orientation under each equivalent plane or direction. The series takes at each sign the one that lowers the energy most, as if the defect could turn. Each charge is oriented and turned by itself, so the difference of two charges' printed slopes needn't be a level's.", "notes": [], "host_crystal": {"space_group": "F-43m", "a_b_c_Å": {"HSE06": [5.902, 5.902, 5.902], "DD-r²SCAN": [5.892, 5.892, 5.892], "r²SCAN": [5.907, 5.907, 5.907]}, "volume_per_atom_Å3": {"HSE06": 25.7, "DD-r²SCAN": 25.57, "r²SCAN": 25.76}, "bulk_modulus_GPa": {"HSE06": 69, "DD-r²SCAN": 71, "r²SCAN": 68}, "elastic_constants_in_HSE06_GPa": {"C11": 100, "C12": 54, "C44": 47}, "band_gap_eV": {"HSE06": 1.36, "DD-r²SCAN": 1.53, "r²SCAN": 1.03}, "gap_under_pressure_meV_per_GPa": {"HSE06": 88.5, "DD-r²SCAN": 87.7, "r²SCAN": 85.5}, "dipole_to_add_per_unit_charge_for_the_conduction_band_in_HSE06_eV": [6.1, 6.1, 6.1, 0.0, 0.0, 0.0]}, "states": [{"charge": 2, "net_spin_μB": 0, "structure_in_HSE06": {"point_group_within_0.04_Å": "-43m", "in_words": "One P has 4 P at 2.25 Å, and lies on a site of In, which in the perfect crystal has 4 neighbours at a mean 2.56 Å. The host's other largest moves are P by 0.30 Å, P by 0.30 Å, P by 0.30 Å and P by 0.30 Å.", "nearest_atoms_Å": ["P 0.00 0.00 0.00", "P -1.30 -1.30 -1.30", "P 1.30 1.30 -1.30", "P 1.30 -1.30 1.30", "P -1.30 1.30 1.30"]}, "Bader_charges_and_volumes_in_HSE06": "P +0.02 e and 18.7 Å³; the perfect host's In +0.99 e and 21.4 Å³; the perfect host's P -0.99 e and 30.0 Å³", "elastic_dipole_eV": {"HSE06": [-5.5, -5.5, -5.5, 0.0, 0.0, 0.0], "DD-r²SCAN": [-5.6, -5.6, -5.6, 0.0, 0.0, 0.0], "r²SCAN": [-5.2, -5.2, -5.2, 0.0, 0.0, 0.0]}, "relaxation_volume_Å3": {"HSE06": -12.8, "DD-r²SCAN": -12.5, "r²SCAN": -12.2}, "relaxation_volume_with_the_Fermi_level_at_the_conduction_band_Å3": {"HSE06": 15.6, "DD-r²SCAN": 15.5, "r²SCAN": 15.2}, "slopes_of_the_formation_energy": {"meV_per_%_of_biaxial_strain": {"(0 0 1), (0 1 0), (1 0 0)": {"HSE06": 51, "DD-r²SCAN": 51, "r²SCAN": 47}}, "meV_per_%_of_strain_under_uniaxial_stress": {"[1 1 0], [1 -1 0], [1 0 -1], [0 1 1], [0 1 -1], [1 0 1]": {"HSE06": 25, "DD-r²SCAN": 25, "r²SCAN": 23}}}}, {"charge": 1, "net_spin_μB": 1, "structure_in_HSE06": {"point_group_within_0.04_Å": "3m", "in_words": "One P has 3 P at 2.27 Å and 1 P at 2.63 Å, and lies on a site of In, which in the perfect crystal has 4 neighbours at a mean 2.56 Å. The largest moments, in μB, are 0.33 on P and 0.16 on P.", "nearest_atoms_Å": ["P 0.00 0.00 0.00", "P -1.31 -1.31 -1.31", "P 1.31 1.31 -1.31", "P -1.31 1.31 1.31", "P 1.52 -1.52 1.52"]}, "Bader_charges_and_volumes_in_HSE06": "P +0.10 e and 20.3 Å³", "elastic_dipole_eV": {"HSE06": [-4.3, -4.3, -4.3, -2.7, 2.7, -2.7], "DD-r²SCAN": [-4.3, -4.3, -4.3, -2.8, 2.8, -2.8], "r²SCAN": [-4.1, -4.1, -4.1, -2.2, 2.2, -2.2]}, "relaxation_volume_Å3": {"HSE06": -10.1, "DD-r²SCAN": -9.6, "r²SCAN": -9.7}, "relaxation_volume_with_the_Fermi_level_at_the_conduction_band_Å3": {"HSE06": 4.1, "DD-r²SCAN": 4.4, "r²SCAN": 4.0}, "slopes_of_the_formation_energy": {"meV_per_%_of_biaxial_strain": {"(0 0 1), (0 1 0), (1 0 0)": {"HSE06": 40, "DD-r²SCAN": 39, "r²SCAN": 38}}, "meV_per_%_of_strain_under_uniaxial_stress": {"[1 1 0], [1 0 -1], [0 1 1]": {"HSE06": 47, "DD-r²SCAN": 47, "r²SCAN": 41}, "[1 -1 0], [0 1 -1], [1 0 1]": {"HSE06": -7, "DD-r²SCAN": -9, "r²SCAN": -3}}}}, {"charge": 0, "net_spin_μB": 0, "structure_in_HSE06": {"point_group_within_0.04_Å": "3m", "in_words": "One P lies between the sites, with 3 P at 2.25 Å. A site of In, which in the perfect crystal has 4 neighbours at a mean 2.56 Å, is empty, with 4 P at 2.31 to 2.37 Å from its middle.", "nearest_atoms_Å": ["P -0.38 -0.38 0.38", "P -1.02 -1.02 -1.68", "P 1.68 -1.01 1.02", "P -1.02 1.68 1.02", "P 1.72 1.72 -1.72"]}, "Bader_charges_and_volumes_in_HSE06": "P -0.02 e and 20.1 Å³", "elastic_dipole_eV": {"HSE06": [-5.1, -5.1, -5.1, -3.2, -3.2, 3.2], "DD-r²SCAN": [-5.1, -5.1, -5.1, -3.2, -3.2, 3.2], "r²SCAN": [-4.9, -4.9, -4.9, -3.1, -3.1, 3.1]}, "relaxation_volume_Å3": {"HSE06": -11.8, "DD-r²SCAN": -11.5, "r²SCAN": -11.4}, "slopes_of_the_formation_energy": {"meV_per_%_of_biaxial_strain": {"(0 0 1), (0 1 0), (1 0 0)": {"HSE06": 48, "DD-r²SCAN": 46, "r²SCAN": 44}}, "meV_per_%_of_strain_under_uniaxial_stress": {"[1 1 0], [1 0 -1], [0 1 -1]": {"HSE06": -8, "DD-r²SCAN": -9, "r²SCAN": -9}, "[1 -1 0], [0 1 1], [1 0 1]": {"HSE06": 55, "DD-r²SCAN": 55, "r²SCAN": 53}}}}], "levels": [{"transition": "(+2/+1)", "above_the_valence_band_eV": {"HSE06": 0.99, "DD-r²SCAN": 0.96, "r²SCAN": 0.69}, "growth_of_its_distance_from_the_valence_band_meV_per_GPa": {"HSE06": 17, "DD-r²SCAN": 18, "r²SCAN": 16}, "growth_of_its_distance_from_the_conduction_band_meV_per_GPa": {"HSE06": 72, "DD-r²SCAN": 70, "r²SCAN": 70}}, {"transition": "(+1/0)", "above_the_valence_band_eV": {"HSE06": 1.07, "DD-r²SCAN": 1.08, "r²SCAN": 0.83}, "growth_of_its_distance_from_the_valence_band_meV_per_GPa": {"HSE06": -11, "DD-r²SCAN": -11, "r²SCAN": -11}, "growth_of_its_distance_from_the_conduction_band_meV_per_GPa": {"HSE06": 100, "DD-r²SCAN": 99, "r²SCAN": 96}}], "agreement_of_the_methods": "Each of the defect's volumes and slopes has 3 methods. Of the 17 that aren't close to zero, they agree on every sign, and their range is a median 7% of the largest size. They agree on the order of the charges' volumes. With r²SCAN in a supercell of 512 sites with its own shape and k-point, the relaxation volume of the charge +2 is -12.4 Å³ against -12.2, which differs by 1% of the host's volume per atom. Its dipole's components change by up to 0.1 eV and its principal values by 0.1, of at most 5.2. With r²SCAN in a supercell of 512 sites with its own shape and k-point, the relaxation volume of the charge +1 is -9.6 Å³ against -9.7, which differs by 0% of the host's volume per atom. Its dipole's components change by up to 0.1 eV and its principal values by 0.3, of at most 6.3. With r²SCAN in a supercell of 512 sites with its own shape and k-point, the relaxation volume of the charge 0 is -11.4 Å³ against -11.4, which differs by 0% of the host's volume per atom. Its dipole's components change by up to 0.0 eV and its principal values by 0.0, of at most 8.0.", "series_in_HSE06": {"hydrostatic_pressure": {"volume_change_%": [-1.5, 0.0, 1.5], "pressure_GPa": [1.08, 0.0, -1.0], "band_gap_eV": [1.456, 1.364, 1.272], "charge_+2": {"change_in_formation_energy_meV": [-85, 0, 80], "the_same_at_the_conduction_band_meV": [99, 0, -105], "mean_distance_from_P_to_its_4_nearest_P_Å": [2.243, 2.254, 2.264]}, "charge_+1": {"change_in_formation_energy_meV": [-68, 0, 62], "the_same_at_the_conduction_band_meV": [24, 0, -30], "mean_distance_from_P_to_its_3_nearest_P_Å": [2.264, 2.274, 2.283]}, "charge_0": {"change_in_formation_energy_meV": [-82, 0, 72], "mean_distance_from_P_to_its_3_nearest_P_Å": [2.242, 2.251, 2.261]}, "(+2/+1)_above_the_valence_band_eV": [1.007, 0.99, 0.973], "(+1/0)_above_the_valence_band_eV": [1.059, 1.073, 1.082]}, "biaxial_strain_on_(0 0 1)_unless_another_is_named": {"strain_%": [-2.0, -1.0, 0.0, 1.0, 2.0], "stress_GPa": [-2.05, -0.99, 0.0, 0.94, 1.82], "volume_change_per_unit_strain": 0.93, "band_gap_eV": [1.398, 1.384, 1.364, 1.24, 1.119], "rise_of_the_valence_top_beyond_its_mean_slope_meV": [75, 36, 0, 66, 127], "what_spin–orbit_coupling_would_add_to_that_rise_meV": [-3, -2, 0, -21, -28], "charge_+2": {"change_in_formation_energy_meV": [36, 18, 0, 180, 345], "the_same_at_the_conduction_band_meV": [103, 57, 0, -69, -146], "mean_distance_from_P_to_its_4_nearest_P_Å": [2.241, 2.247, 2.254, 2.26, 2.266]}, "charge_+1": {"change_in_formation_energy_meV": [-30, -10, 0, 101, 187], "the_same_at_the_conduction_band_meV": [4, 9, 0, -24, -58], "mean_distance_from_P_to_its_3_nearest_P_Å": [2.263, 2.268, 2.274, 2.28, 2.285]}, "charge_0": {"change_in_formation_energy_meV": [-112, -52, 0, 44, 80], "mean_distance_from_P_to_its_3_nearest_P_Å": [2.239, 2.246, 2.251, 2.257, 2.263]}, "(+2/+1)_above_the_valence_band_eV": [0.924, 0.962, 0.99, 0.911, 0.833], "(+1/0)_above_the_valence_band_eV": [0.99, 1.031, 1.073, 1.015, 0.965]}, "uniaxial_stress_along_[1 1 0]_unless_another_is_named": {"strain_%": [-1.0, 0.0, 1.0], "stress_GPa": [-0.97, 0.0, 0.94], "volume_change_per_unit_strain": 0.46, "band_gap_eV": [1.339, 1.364, 1.302], "rise_of_the_valence_top_beyond_its_mean_slope_meV": [51, 0, 32], "what_spin–orbit_coupling_would_add_to_that_rise_meV": [-18, 0, -8], "charge_+2": {"change_in_formation_energy_meV": [76, 0, 88], "the_same_at_the_conduction_band_meV": [26, 0, -36], "mean_distance_from_P_to_its_4_nearest_P_Å": [2.251, 2.254, 2.257]}, "charge_+1": {"direction": ["[1 1 0]", null, "[1 -1 0]"], "change_in_formation_energy_meV": [3, 0, 20], "the_same_at_the_conduction_band_meV": [-22, 0, -42], "mean_distance_from_P_to_its_3_nearest_P_Å": [2.265, 2.274, 2.272]}, "charge_0": {"direction": ["[1 -1 0]", null, "[1 1 0]"], "change_in_formation_energy_meV": [-57, 0, -11], "mean_distance_from_P_to_its_3_nearest_P_Å": [2.246, 2.251, 2.252]}, "(+2/+1)_above_the_valence_band_eV": [0.917, 0.99, 0.922], "(+1/0)_above_the_valence_band_eV": [1.013, 1.073, 1.041]}}, "run_times": ["HSE06 relaxation and search for lower states of the perfect supercell, in the DFT code (256 atoms): 72 s on one H200.", "HSE06 relaxation and search for lower states, in the DFT code, 3 runs (256 atoms): 70 to 77 s each on one H200.", "HSE06 relaxations and searches for lower states under strain of the perfect supercell, in the DFT code, 4 runs (256 atoms): 112 to 225 s each on one H200.", "HSE06 relaxations and searches for lower states under strain, in the DFT code, 3 runs (256 atoms): 478 to 521 s each on one H200.", "r²SCAN relaxation and search for lower states of the perfect supercell, in the DFT code, 2 runs (256 to 512 atoms): 167 to 1,691 s each on 32 vCPUs (AMD EPYC, Intel Xeon).", "r²SCAN relaxation, in the DFT code, 2 runs (256 atoms): 300 to 456 s each on 32 vCPUs (AMD EPYC).", "DD-r²SCAN relaxation and search for lower states of the perfect supercell, in the DFT code (256 atoms): 83 s on one H200.", "DD-r²SCAN relaxation and search for lower states, in the DFT code, 3 runs (256 atoms): 84 to 97 s each on one H200.", "r²SCAN relaxation and search for lower states, in the DFT code, 6 runs (256 to 512 atoms): 228 to 4,134 s each on 32 vCPUs (AMD EPYC, Intel Xeon).", "r²SCAN relaxation and search for lower states of the perfect supercell, in the DFT code, in which at least one calculation stopped for want of memory (512 atoms): 615 s on 32 vCPUs (AMD EPYC).", "r²SCAN relaxation and search for lower states, in the DFT code, in which at least one calculation stopped for want of memory, 3 runs (512 atoms): 565 to 802 s each on 32 vCPUs (AMD EPYC)."]}